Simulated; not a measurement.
{"material": "P6₃/mmc V₂GaC(0001) on R-3m CuGaO₂(11-20)", "family": "metals on semiconductors and insulators", "design": {"substrate": "CuGaO2", "film": "V2GaC", "fit": 1}, "method": "One abrupt interface between two stoichiometric slabs in vacuum, at 0 K, with the film strained to the substrate. Indices are on the axes of each space group's standard setting. Each crystal was relaxed beforehand in r²SCAN+rVV10 in VASP. The learned potential PET-MAD ranked its faces and endings, and with D3 chose the arrangement, and but for magnetic metals and some other magnets set the film's thinning and inner displacements and each slab's far face, which DFT holds as they are. r²SCAN+rVV10 in our DFT code (PAW, 480 eV, dipole correction) relaxed up to 6 Å on each side of the interface, and the same atoms of each slab alone, for up to three pairs of endings. The values are those of the pair with the highest work of separation less the cost of its two cuts, which is the potential's less what the bare slabs gain in DFT. Band edges are those of the unstrained bulk crystals in HSE06, plus any spin–orbit shift from r²SCAN in VASP, lined up by the atoms' potentials in each slab's middle, and followed to the interface along any field there.", "check_against_measurements": {"summary": "The barriers were compared with published measurements on 249 pairs, whatever face was measured and with a pair's two barriers related by its measured gap, and were 0.45 eV off for electrons and 0.53 for holes (root mean square), with the largest misses on wide gaps. Their differences between two substrates under one metal beat predicting none, though for electrons only narrowly without the gaps of over 5 eV, but those between two metals on one substrate didn't: they were 0.44 eV off against 0.38, though 70% of those measured at 0.2 eV or more had the right sign. The works were compared with those of 62 pairs, mostly from liquid drops on ceramics or glass and then raised by 28% (the median by which the solid metals' calculated surface energies exceed their liquids' measured surface tensions), and were 0.76 J/m² too high on average, most of all on nitrides, SiC and diamond, and their differences were worse than predicting none (1.04 against 0.54 J/m²). The dipole is unchecked. Where two metals' barriers were calculated to differ by 0.65 eV or more, the measured difference was typically a third of that, so a ranking of metals is the calculation's, and may not hold in real contacts. The 25 electron barriers that were calculated at 0.6 eV or less, with 1.5 eV or more for holes, were 0.5 eV too low on average. About a fifth of the library was added after this comparison: most of its magnets, ordered alloys and semimetals, every crystal of over 24 atoms, and those with Pr, Nd or a noble gas. Eleven electron barriers with those metals, seven of them Cr's, were then 0.77 eV off, or 0.43 without Cr on BN, which was 2.2 eV too low. Three more were stopped unfinished.", "properties": {"electron barrier": {"bar": "missed, with an error in a change of substrate of 0.63 eV, against a bar of 0.40 and 1.31 for predicting no change", "least_change_taken_as_resolved": "0.65 eV"}, "hole barrier": {"bar": "missed, with an error in a change of substrate of 0.80 eV, against a bar of 0.40 and 1.71 for predicting no change", "least_change_taken_as_resolved": "0.8 eV"}}, "failed": {"a barrier's change between two metals on one substrate": "an error of 0.44 eV, against a bar of 0.40 and 0.38 for predicting no change", "work of separation": "an error in a change of 1.04 J/m², against a bar of 0.45 and 0.54 for predicting no change"}}, "known_limit": "Against measurements of liquid metals on crystals with a gap, this method's works of separation did worse than predicting no change. They are those of ideal, clean faces, and can be many times the measured ones, above all on diamond, SiC and nitrides. Our DFT code often warns that a k-mesh, which is shifted off Γ, lacks the crystal's symmetry. For 107 bulk crystals with that warning, the HSE06 gaps were within 0.1 eV of VASP's. Its effect on the slabs is untested.", "warnings": ["Nothing tests how far the two crystals would react in time, or whether this interface could be grown. Other faces, endings or oxygen contents can give very different values."], "caution": "Some of these results are doubtful; see the notes after them.", "substrate": {"formula": "CuGaO2", "space_group": "R-3m", "lattice_lengths_A": [2.96, 2.96, 17.18], "face": "(11-20)", "cells_in_the_ending": 1, "outer_planes_before_relaxing": "CuGaO₂, CuGaO₂ at 1.5 Å, CuGaO₂ at 3.0 Å", "on_the_relaxed_bare_face": "each element's outermost atom lies at a depth of 0.0 Å for O, 0.1 Å for Cu and 0.2 Å for Ga", "hse06_gap_eV": 2.44, "r2scan_rvv10_gap_without_spin_orbit_coupling_eV": 1.27, "spin_orbit_coupling_included": true, "bare_ionisation_energy_eV": 5.54, "bare_electron_affinity_eV": 3.1}, "film": {"formula": "V2GaC", "space_group": "P6_3/mmc", "lattice_lengths_A": [2.912, 2.912, 12.758], "face": "(0001)", "cells_in_the_ending": 1, "outer_planes_before_relaxing": "V, C at 1.1 Å, V at 2.2 Å", "on_the_relaxed_bare_face": "each element's outermost atom lies at a depth of 0.0 Å for V, 1.0 Å for C and 4.3 Å for Ga", "note": "The lattice lengths are the unstrained crystal's, and the bare levels the strained film's.", "bare_work_function_eV": 4.84}, "fit": "8 cells of V₂GaC(0001) on 2 of CuGaO₂(11-20), with [11-20] along [1-10-1], in 58.7 Å² and 184 atoms; the film is strained by +2.6% and −2.6% in the plane and +0.0% along its normal", "values": {"electron_barrier_eV": 0.84, "hole_barrier_eV": 1.6, "work_of_separation_J_per_m2": 3.15, "shortest_distance_across_A": 1.97, "interface_dipole_eV": 0.89}, "standard_errors": {}, "definitions": {"electron_barrier_eV": "The substrate's conduction edge less the Fermi level.", "hole_barrier_eV": "The Fermi level less the substrate's valence edge.", "work_of_separation_J_per_m2": "The energy to part the interface into two relaxed slabs, with the film still strained.", "shortest_distance_across_A": "The shortest distance between an atom of the substrate and one of the film.", "interface_dipole_eV": "How far joining raises the film's levels against the substrate's, from where a common vacuum level puts them."}, "search": ["the learned potential PET-MAD, with D3's dispersion, relaxed 32 placings of 2 pairs of endings, and has a work of separation of 3.73 J/m² for this one", "CuGaO₂ ends, before relaxing and in one cell of its face, in CuGaO₂, CuGaO₂ at 1.5 Å, CuGaO₂ at 3.0 Å", "V₂GaC ends, before relaxing and in one cell of its face, in V, C at 1.1 Å, V at 2.2 Å"], "other_endings": [], "bonding": "shortest distance across 1.97 Å (V–O, the film's atom first); contacts within 1.17 times their covalent radii and 0.7 Å of both atoms' shortest: V–O 15.3 per nm² at 1.97–2.32 Å, V–Cu 13.6 per nm² at 2.45–2.88 Å, V–Ga 6.8 per nm² at 2.46–2.76 Å", "structure": {"cell_A": [[1.709, 5.727, 0.0], [-10.254, 0.0, 0.0], [0.0, 0.0, 48.0]], "symbols": "Cu Ga O O Cu Ga O O Cu Ga O O Cu Ga O O Cu Ga O O Cu Ga O O Cu Ga O O Cu Ga O O Cu Ga O O Cu Ga O O Cu Ga O O Cu Ga O O Cu Ga O O Cu Ga O O Cu Ga O O Cu Ga O O Cu Ga O O Cu Ga O O Cu Ga O O Cu Ga O O Cu Ga O O Cu Ga O O Cu Ga O O Cu Ga O O Cu Ga O O Cu Ga O O Cu Ga O O Cu Ga O O Cu Ga O O Cu Ga O O Ga V C V Ga V C V Ga V C V Ga V C V Ga V C V Ga V C V Ga V C V Ga V C V Ga V C V Ga V C V Ga V C V Ga V C V Ga V C V Ga V C V Ga V C V Ga V C V", "substrate_atoms": 120, "positions_from_the_learned_potential_A": [[-3.42, 5.72, 7.47], [-1.71, 2.86, 7.54], [-3.24, 3.86, 7.34], [-0.18, 1.85, 7.34], [-0.86, 5.72, 8.95], [-4.27, 2.86, 8.71], [-0.8, 3.89, 8.88], [-2.62, 1.83, 8.88], [-3.41, 5.72, 10.31], [-1.71, 2.86, 10.36], [-3.4, 3.87, 10.3], [-0.01, 1.86, 10.3], [-0.85, 5.73, 11.81], [-4.27, 2.86, 11.76], [-0.85, 3.88, 11.81], [-2.57, 1.85, 11.81], [-5.13, 0.0, 13.27], [-1.71, 2.86, 13.27], [-3.42, 3.88, 13.27], [0.0, 1.85, 13.27], [-2.56, 0.0, 14.75], [-4.27, 2.86, 14.75], [-0.85, 3.88, 14.75], [-2.56, 1.85, 14.75], [-5.13, 0.0, 16.23], [-1.71, 2.86, 16.23], [-3.42, 3.88, 16.23], [0.0, 1.85, 16.23], [-2.56, 0.0, 17.71], [-4.27, 2.86, 17.71], [-0.85, 3.88, 17.71], [-2.56, 1.85, 17.71], [-5.13, 0.0, 19.19], [-1.71, 2.86, 19.19], [-3.42, 3.88, 19.19], [0.0, 1.85, 19.19], [-2.56, 0.0, 20.67], [-4.27, 2.86, 20.67], [-0.85, 3.88, 20.67], [-2.56, 1.85, 20.67], [-5.13, 0.0, 22.15], [-1.71, 2.86, 22.15], [-3.42, 3.88, 22.15], [0.0, 1.85, 22.15], [-2.55, 0.03, 23.57], [-4.26, 2.86, 23.63], [-0.85, 3.89, 23.6], [-2.55, 1.89, 23.66], [-5.15, 0.1, 25.03], [-1.7, 2.95, 25.15], [-3.42, 4.0, 25.1], [-0.02, 1.81, 25.12], [-1.01, 4.72, 28.07], [-4.19, 3.16, 26.64], [-0.73, 3.95, 26.42], [-2.74, 2.0, 26.53], [-7.68, 0.43, 28.2], [-2.07, 1.4, 28.08], [-4.08, 3.8, 28.6], [0.08, 1.83, 28.26], [-8.54, 5.72, 7.47], [-6.84, 2.86, 7.54], [-8.36, 3.86, 7.34], [-5.31, 1.85, 7.34], [-5.98, 5.72, 8.95], [-9.4, 2.86, 8.71], [-5.92, 3.89, 8.88], [-7.75, 1.83, 8.88], [-8.54, 5.72, 10.31], [-6.84, 2.86, 10.36], [-8.53, 3.87, 10.3], [-5.14, 1.86, 10.3], [-5.98, 5.73, 11.81], [0.85, 2.86, 11.76], [-5.98, 3.88, 11.81], [-7.69, 1.85, 11.81], [-10.25, 0.0, 13.27], [-6.84, 2.86, 13.27], [-8.54, 3.88, 13.27], [-5.13, 1.85, 13.27], [-7.69, 0.0, 14.75], [-9.4, 2.86, 14.75], [-5.98, 3.88, 14.75], [-7.69, 1.85, 14.75], [-10.25, 0.0, 16.23], [-6.84, 2.86, 16.23], [-8.54, 3.88, 16.23], [-5.13, 1.85, 16.23], [-7.69, 0.0, 17.71], [-9.4, 2.86, 17.71], [-5.98, 3.88, 17.71], [-7.69, 1.85, 17.71], [-10.25, 0.0, 19.19], [-6.84, 2.86, 19.19], [-8.54, 3.88, 19.19], [-5.13, 1.85, 19.19], [-7.69, 0.0, 20.67], [-9.4, 2.86, 20.67], [-5.98, 3.88, 20.67], [-7.69, 1.85, 20.67], [-10.25, 0.0, 22.15], [-6.84, 2.86, 22.15], [-8.54, 3.88, 22.15], [-5.13, 1.85, 22.15], [-5.98, 5.71, 23.49], [0.83, 2.87, 23.63], [-5.98, 3.87, 23.6], [-7.7, 1.83, 23.59], [-8.52, 5.69, 25.06], [-6.84, 2.8, 25.06], [-8.5, 3.84, 25.08], [-5.11, 1.92, 25.14], [-6.07, 5.69, 25.95], [0.78, 2.84, 26.61], [-5.96, 3.85, 26.53], [-7.71, 1.81, 26.55], [1.63, 5.7, 27.89], [-6.84, 3.03, 28.01], [-8.55, 3.86, 27.96], [-4.9, 1.05, 28.82], [-7.69, 0.33, 40.66], [-5.63, 4.38, 38.58], [-4.43, 5.58, 37.48], [-7.71, 0.33, 36.38], [-5.64, 4.4, 34.27], [-7.71, 0.35, 32.15], [-4.41, 5.56, 31.1], [-5.55, 4.36, 29.97], [0.64, 2.48, 40.66], [-9.26, 0.8, 38.58], [-8.06, 2.0, 37.48], [0.62, 2.48, 36.38], [-9.27, 0.81, 34.28], [0.62, 2.49, 32.21], [-8.06, 2.04, 31.07], [-9.29, 0.9, 30.01], [-6.84, 3.19, 40.66], [-6.48, 1.52, 38.58], [-5.28, 2.72, 37.48], [-6.86, 3.2, 36.38], [-6.52, 1.54, 34.27], [-6.86, 3.22, 32.17], [-5.27, 2.73, 31.13], [-6.38, 1.51, 30.01], [1.5, 5.34, 40.66], [-8.4, 3.67, 38.58], [-7.21, 4.86, 37.48], [1.47, 5.34, 36.38], [-8.42, 3.69, 34.28], [1.49, 5.35, 32.18], [-7.2, 4.89, 31.03], [-8.42, 3.71, 29.99], [-2.14, 1.76, 40.66], [-1.78, 0.09, 38.58], [-0.58, 1.29, 37.48], [-2.16, 1.76, 36.38], [-1.81, 0.1, 34.28], [-2.18, 1.79, 32.19], [-0.6, 1.28, 31.12], [-1.84, 0.06, 30.12], [-1.28, 4.62, 40.66], [-0.93, 2.95, 38.58], [0.27, 4.15, 37.48], [-1.3, 4.63, 36.38], [-0.96, 2.96, 34.29], [-1.33, 4.61, 32.17], [0.27, 4.12, 31.1], [-0.9, 2.89, 30.0], [-4.91, 1.04, 40.66], [-2.85, 5.1, 38.58], [-3.36, 0.57, 37.48], [-4.94, 1.05, 36.38], [-2.87, 5.11, 34.29], [-4.93, 1.04, 32.2], [-3.39, 0.57, 31.12], [-2.9, 5.11, 29.88], [-4.06, 3.91, 40.66], [-3.7, 2.24, 38.58], [-2.51, 3.43, 37.48], [-4.08, 3.91, 36.38], [-3.73, 2.25, 34.29], [-4.04, 3.91, 32.18], [-2.48, 3.42, 31.05], [-3.77, 2.26, 29.95]], "relaxed_positions_A": [[-3.42, 5.72, 7.47], [-1.71, 2.86, 7.54], [-3.24, 3.86, 7.34], [-0.18, 1.85, 7.34], [-0.86, 5.72, 8.95], [-4.27, 2.86, 8.71], [-0.8, 3.89, 8.88], [-2.62, 1.83, 8.88], [-3.41, 5.72, 10.31], [-1.71, 2.86, 10.36], [-3.4, 3.87, 10.3], [-0.01, 1.86, 10.3], [-0.85, 5.73, 11.81], [-4.27, 2.86, 11.76], [-0.85, 3.88, 11.81], [-2.57, 1.85, 11.81], [-5.13, 0.0, 13.27], [-1.71, 2.86, 13.27], [-3.42, 3.88, 13.27], [0.0, 1.85, 13.27], [-2.56, 0.0, 14.75], [-4.27, 2.86, 14.75], [-0.85, 3.88, 14.75], [-2.56, 1.85, 14.75], [-5.13, 0.0, 16.23], [-1.71, 2.86, 16.23], [-3.42, 3.88, 16.23], [0.0, 1.85, 16.23], [-2.56, 0.0, 17.71], [-4.27, 2.86, 17.71], [-0.85, 3.88, 17.71], [-2.56, 1.85, 17.71], [-5.13, 0.0, 19.19], [-1.71, 2.86, 19.19], [-3.42, 3.88, 19.19], [0.0, 1.85, 19.19], [-2.56, 0.0, 20.67], [-4.27, 2.86, 20.67], [-0.85, 3.88, 20.67], [-2.56, 1.85, 20.67], [-5.13, 0.0, 22.15], [-1.71, 2.86, 22.15], [-3.42, 3.88, 22.15], [0.0, 1.85, 22.15], [-2.55, 0.03, 23.59], [-4.26, 2.86, 23.65], [-0.85, 3.89, 23.59], [-2.56, 1.89, 23.66], [-5.15, 0.08, 25.02], [-1.71, 2.94, 25.15], [-3.43, 3.99, 25.11], [-0.03, 1.8, 25.1], [-0.99, 4.7, 28.08], [-4.16, 3.19, 26.71], [-0.73, 3.95, 26.39], [-2.74, 2.01, 26.54], [-7.62, 0.39, 28.24], [-2.0, 1.36, 28.06], [-4.04, 3.82, 28.62], [0.02, 1.82, 28.19], [-8.54, 5.72, 7.47], [-6.84, 2.86, 7.54], [-8.36, 3.86, 7.34], [-5.31, 1.85, 7.34], [-5.98, 5.72, 8.95], [-9.4, 2.86, 8.71], [-5.92, 3.89, 8.88], [-7.75, 1.83, 8.88], [-8.54, 5.72, 10.31], [-6.84, 2.86, 10.36], [-8.53, 3.87, 10.3], [-5.14, 1.86, 10.3], [-5.98, 5.73, 11.81], [0.85, 2.86, 11.76], [-5.98, 3.88, 11.81], [-7.69, 1.85, 11.81], [-10.25, 0.0, 13.27], [-6.84, 2.86, 13.27], [-8.54, 3.88, 13.27], [-5.13, 1.85, 13.27], [-7.69, 0.0, 14.75], [-9.4, 2.86, 14.75], [-5.98, 3.88, 14.75], [-7.69, 1.85, 14.75], [-10.25, 0.0, 16.23], [-6.84, 2.86, 16.23], [-8.54, 3.88, 16.23], [-5.13, 1.85, 16.23], [-7.69, 0.0, 17.71], [-9.4, 2.86, 17.71], [-5.98, 3.88, 17.71], [-7.69, 1.85, 17.71], [-10.25, 0.0, 19.19], [-6.84, 2.86, 19.19], [-8.54, 3.88, 19.19], [-5.13, 1.85, 19.19], [-7.69, 0.0, 20.67], [-9.4, 2.86, 20.67], [-5.98, 3.88, 20.67], [-7.69, 1.85, 20.67], [-10.25, 0.0, 22.15], [-6.84, 2.86, 22.15], [-8.54, 3.88, 22.15], [-5.13, 1.85, 22.15], [-5.99, 5.71, 23.5], [0.83, 2.86, 23.63], [-5.98, 3.87, 23.6], [-7.71, 1.82, 23.57], [-8.55, 5.68, 25.04], [-6.84, 2.78, 25.05], [-8.5, 3.83, 25.07], [-5.12, 1.89, 25.1], [-6.13, 5.63, 26.01], [0.77, 2.83, 26.6], [-5.96, 3.79, 26.56], [-7.75, 1.76, 26.48], [1.78, 5.66, 27.9], [-6.86, 2.88, 28.01], [-8.52, 3.81, 27.95], [-4.8, 1.06, 28.85], [-7.62, 0.35, 40.67], [-5.55, 4.4, 38.58], [-4.36, 5.6, 37.48], [-7.64, 0.35, 36.38], [-5.61, 4.43, 34.29], [-7.64, 0.37, 32.19], [-4.36, 5.57, 31.14], [-5.48, 4.37, 30.03], [0.71, 2.49, 40.67], [-9.19, 0.82, 38.58], [-7.99, 2.02, 37.48], [0.69, 2.5, 36.38], [-9.23, 0.84, 34.31], [0.68, 2.5, 32.22], [-7.99, 2.06, 31.08], [-9.2, 0.88, 30.04], [-6.76, 3.21, 40.67], [-6.41, 1.54, 38.58], [-5.21, 2.73, 37.48], [-6.79, 3.21, 36.38], [-6.47, 1.56, 34.3], [-6.79, 3.23, 32.2], [-5.21, 2.75, 31.16], [-6.32, 1.52, 30.07], [1.57, 5.36, 40.67], [-8.33, 3.69, 38.58], [-7.13, 4.88, 37.48], [1.55, 5.36, 36.38], [-8.38, 3.7, 34.31], [1.55, 5.36, 32.21], [-7.14, 4.9, 31.07], [-8.34, 3.74, 30.01], [-2.06, 1.78, 40.67], [-1.71, 0.11, 38.58], [-0.51, 1.3, 37.48], [-2.09, 1.78, 36.38], [-1.76, 0.11, 34.3], [-2.11, 1.8, 32.21], [-0.53, 1.3, 31.13], [-1.75, 0.06, 30.13], [-1.21, 4.64, 40.67], [-0.85, 2.97, 38.58], [0.34, 4.17, 37.48], [-1.23, 4.65, 36.38], [-0.91, 2.99, 34.3], [-1.26, 4.62, 32.19], [0.34, 4.13, 31.12], [-0.82, 2.91, 30.01], [-4.84, 1.06, 40.67], [-2.78, 5.12, 38.58], [-3.29, 0.59, 37.48], [-4.86, 1.07, 36.38], [-2.83, 5.13, 34.31], [-4.86, 1.05, 32.21], [-3.3, 0.57, 31.13], [-2.83, 5.17, 29.93], [-3.98, 3.92, 40.67], [-3.63, 2.25, 38.58], [-2.43, 3.45, 37.48], [-4.01, 3.93, 36.38], [-3.69, 2.27, 34.31], [-3.98, 3.92, 32.2], [-2.41, 3.44, 31.06], [-3.71, 2.25, 29.98]], "largest_force_eV_per_A": 0.177}, "notes_on_the_results": {"warnings": ["The joined cell has rearranged, moving an atom of Cu in CuGaO₂ by 2.5 Å, and another search could end elsewhere.", "The crystals have begun to react or mix, and the values include that. These atoms have lost at least half of their shortest bonds to their own crystal, and are bonded to the other: 2 Cu of CuGaO₂ (from O to V), 1 Ga of CuGaO₂ (from O to V) and 2 O of CuGaO₂ (from Ga to V)."]}, "run_times": ["structure search with the learned potential PET-MAD and D3 (184 atoms): 333 s on 16 vCPUs (Intel Xeon).", "r²SCAN+rVV10 potentials and edges of a bulk crystal in our DFT code (4 atoms): 4 s on 16 vCPUs (AMD EPYC).", "HSE06 band edges of a bulk crystal in our DFT code (4 atoms): 13 s on 16 vCPUs (Intel Xeon).", "r²SCAN+rVV10 relaxation of a slab in our DFT code, 3 runs (64 to 184 atoms): 65 to 1,807 s each on 16 vCPUs (Intel Xeon).", "r²SCAN+rVV10 single point of a slab in our DFT code (184 atoms): 360 s on 60 vCPUs (AMD EPYC).", "r²SCAN+rVV10 single point of a slab in our DFT code, 2 runs (64 to 120 atoms): 93 to 484 s each on 16 vCPUs (Intel Xeon)."]}